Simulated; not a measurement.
{"series": "Single impacts of Ar at 25 eV on α-quartz SiO₂(0001) with 9.7 geminal silanols per nm², after 9.7 exchanges per nm² of OH for Cl, along the normal", "what_changes": "the aim", "about": "These values are gathered from the members' own records, and the series may have further members that aren't given here. A pair of members is compared in the methods that have both. The methods disagree on it if two put it in opposite orders, each by more than any stated margin, and it's otherwise too close to tell if one is within that margin. Signs are counted likewise. A percentage is null where the mean size is within the margin. Agreement between methods doesn't show that they're right.", "quantities": [{"quantity": "the projectile's greatest depth beneath the host's highest atom, in Å", "methods_and_checks": ["Each value is from one trajectory of a neutral atom into a slab at rest, by Born–Oppenheimer dynamics in VASP in the functional that is named. It hasn't been checked against measurements."], "members": [{"member": "a point 0.1 Å from the highest Si atom", "r²SCAN": -1.49}, {"member": "point 1 of an evenly scattered sequence", "note": "Its own record lists a doubt.", "r²SCAN": 1.55}]}, {"quantity": "the greatest kinetic energy of any of the slab's atoms, in eV", "methods_and_checks": ["Each value is from one trajectory of a neutral atom into a slab at rest, by Born–Oppenheimer dynamics in VASP in the functional that is named. It hasn't been checked against measurements."], "members": [{"member": "a point 0.1 Å from the highest Si atom", "r²SCAN": 7.98}, {"member": "point 1 of an evenly scattered sequence", "note": "Its own record lists a doubt.", "r²SCAN": 8.96}]}, {"quantity": "the potential energy at the step with the greatest force on the projectile, in eV", "methods_and_checks": ["Single points in VASP on structures from one r²SCAN trajectory for each member, counted from the slab at rest and the projectile far away. All the methods share those structures, and what an impact leaves is partly chance, so their agreement doesn't make a jump between members a trend. No such energy has been checked against a measurement."], "members": [{"member": "a point 0.1 Å from the highest Si atom", "r²SCAN": 7.67, "r²SCAN+rVV10": 7.55, "PBEsol": 7.05, "RPBE": 7.88}, {"member": "point 1 of an evenly scattered sequence", "note": "Its own record lists a doubt.", "r²SCAN": 10.77, "r²SCAN+rVV10": 10.57, "PBEsol": 10.17, "RPBE": 11.61}], "agreement": {"margin": 0.2, "all methods": {"on_each_member's_sign": {"agree": 2, "disagree": 0}, "on_each_pair's_order": {"agree": 1, "disagree": 0}}, "r²SCAN+rVV10 against r²SCAN": {"on_each_member's_sign": {"agree": 2, "disagree": 0}, "on_each_pair's_order": {"agree": 1, "disagree": 0}, "mean_difference": -0.16, "mean_absolute_difference_as_percent_of_the_mean_size": 1.7, "mean_absolute_difference_in_changes_between_members_as_percent_of_their_mean_size": 2.6}, "PBEsol against r²SCAN": {"on_each_member's_sign": {"agree": 2, "disagree": 0}, "on_each_pair's_order": {"agree": 1, "disagree": 0}, "mean_difference": -0.61, "mean_absolute_difference_as_percent_of_the_mean_size": 6.6, "mean_absolute_difference_in_changes_between_members_as_percent_of_their_mean_size": 0.6}, "RPBE against r²SCAN": {"on_each_member's_sign": {"agree": 2, "disagree": 0}, "on_each_pair's_order": {"agree": 1, "disagree": 0}, "mean_difference": 0.525, "mean_absolute_difference_as_percent_of_the_mean_size": 5.7, "mean_absolute_difference_in_changes_between_members_as_percent_of_their_mean_size": 20.3}}}]}